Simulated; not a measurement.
{"formula": "Fr2NbIBr5", "space_group": "I4mm", "property": "effective masses", "method": {"name": "r²SCAN+rVV10 without spin–orbit coupling or phonons, as the bare bands' conductivity masses, averaged over each edge's carriers at 300 K", "program": "The DFT code and BoltzTraP2 26.3.1", "known_error": "We have no test on magnets, whose masses depend strongly on the functional."}, "notes": ["A carrier's mass is the harmonic mean over directions.", "The distance to the next band is the least at one k-point, among the states within 0.1 eV of the edge.", "The masses are averaged over magnetic domains.", "A density-of-states mass is that of one band with both spins which would hold as many carriers.", "Spin–orbit coupling on its heavy atoms can change the masses markedly.", "The moments are held in their order, which a real crystal may have lost at 300 K. Another order, even of nearly the same energy, can halve or double a heavy mass.", "Coordinates of k are in the reciprocal axes of the conventional cell.", "The remaining notes are on the crystal's structure and ground state.", "Nearly all the compounds of Fr from which the hull is built are copies of like elements' compounds, so a missing competing phase is likelier than usual.", "Without a U, the gap in r²SCAN+rVV10 of a compound with moments on an open d shell can be several times too narrow.", "r²SCAN+rVV10 can choose the wrong magnetic order, or give one to a crystal that really has none."], "caution": "Some of these results are doubtful; see the notes after them.", "values": {"electron_mass_mₑ": 2.1, "electron_masses_by_direction_mₑ": {"in the ab plane": 1.7, "along c": 4.8}, "electron_density_of_states_mass_mₑ": 1.5, "effective_density_of_conduction_states_at_300_K_per_cm3": 4.6e+19, "conduction_bottom_at": "zone-boundary point k = (0, 0, 1)", "distance_to_the_next_conduction_band_of_its_spin_eV": 0.02, "distance_to_the_conduction_bottom_of_the_other_spin_eV": 0.45, "hole_mass_mₑ": 2.0, "hole_masses_by_direction_mₑ": {"in the ab plane": 2.0, "along c": 1.8}, "hole_density_of_states_mass_mₑ": 1.2, "effective_density_of_valence_states_at_300_K_per_cm3": 3.3e+19, "valence_top_at": "zone-boundary point k = (0, 0, 1)", "distance_to_the_next_valence_band_of_its_spin_eV": 1.74, "distance_to_the_valence_top_of_the_other_spin_eV": 1.34}, "structure": {"cell": {"a": 7.767, "c": 10.962}, "sites": [["Fr", "4b", 0, 0.5, 0], ["Nb", "2a", 0, 0, 0.249], ["I", "2a", 0, 0, 0.5064], ["Br", "2a", 0, 0, 0.0114], ["Br", "8c", 0.2348, 0.2348, 0.2507]], "relaxed_in": "r²SCAN+rVV10", "starting_structure": "a guess, made by putting other elements into another crystal's structure, with its cell estimated from like compounds, by learned potentials and a fit to DFT's volumes"}, "ground_state": {"method": "r²SCAN+rVV10", "program": "dft", "energy_above_hull_meV_per_atom": 5, "magnetic_order": "ferromagnetic", "kind_of_order_is_decided_in_this_method": false}, "notes_on_the_results": {"notes": ["The gap of these bands, 0.18 eV, is well under HSE06's, 1.22, so their edges may be other states than the real ones, or have other shapes.", "The remaining notes are on the crystal's structure and ground state.", "The magnetic order is undecided, since the lowest states are too close to rank with confidence.", "A distortion to a lower symmetry shifts atoms by up to 0.01 Å, which is averaged out in the structure that is given."]}, "run_times": {"this_property": ["r²SCAN+rVV10 single point with band energies, 5 runs (9 atoms, 5×5×5 k-mesh, spin-polarised): from 40 s (bands at 38 k-points) to 3.7 min (bands at 320 k-points) on 16 vCPUs, summing to 12 min.", "BoltzTraP2, band interpolation and Boltzmann transport (9 atoms, 4 bands, 333 irreducible k-points): 5 s on 4 vCPUs (AMD EPYC).", "Together these used 3.1 vCPU-hours."]}}